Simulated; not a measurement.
{"material": "P6₃/mmc LaSeF(10-10) on Pnma Ba₅P₄(010)", "family": "junctions of semiconductors and insulators", "design": {"substrate": "Ba5P4", "film": "LaSeF", "fit": 1}, "method": "Our DFT code. r²SCAN+rVV10 with PAW at 480 eV and a dipole correction, on two stoichiometric slabs that meet at one interface, in vacuum. A metal's slab is about 12 Å thick, and another's about 18 to 22 Å, or less in the densest crystals. The learned potential PET-MAD, with D3, thins the strained film, relaxes each slab's far face, and searches the placings of a few stored endings. It moves a magnetic metal, and some other magnets, only as a whole, and those thin as a usual metal does. For up to three pairs of endings, DFT then relaxes up to 6 Å on each side of the interface, with the rest of the film rigid, and the same atoms of each slab alone. The values are those of the pair with the highest work of separation less the cost of its two cuts, which is the potential's less what the bare slabs gain in DFT. Band edges are the unstrained bulk crystals' in HSE06, plus spin–orbit shifts from r²SCAN in VASP where an element is as heavy as Cu (in a magnet, only with Se, Br, Te or I). They are lined up by the atoms' potentials in each slab's middle, and followed to the interface along any field there. Where a metal's carriers enter r²SCAN's own bands, they are read just behind the relaxed atoms. The crystals were relaxed once beforehand in VASP's r²SCAN+rVV10, and PET-MAD ranked their faces.", "check_against_measurements": {"summary": "The valence offsets were compared with published measurements on 103 pairs, whatever face was measured, and the conduction offsets on 40, many of them derived from measured gaps. They were 0.91 and 0.93 eV off (root mean square). Half of the valence offsets were within 0.38 eV, but 19 missed by over 1 eV, and the worst by 3.9 eV. Sorted afterwards, those with a face that is said to be made neutral by a partly filled plane, or with a warning of a field, did no better than predicting no change, and those with a gap of over 6 eV were about 1.2 eV off. The work and the dipole are unchecked. About a fifth of the library was added after this comparison: most of its magnets, ordered alloys and semimetals, every crystal of over 24 atoms, and those with Pr, Nd or a noble gas.", "properties": {"valence offset": {"bar": "missed, with a mean error in a change of 0.92 eV, against a bar of 0.35 and 1.76 for predicting no change", "least_change_taken_as_resolved": "0.95 eV"}, "conduction offset": {"bar": "missed, with a mean error in a change of 0.70 eV, against a bar of 0.35 and 1.42 for predicting no change", "least_change_taken_as_resolved": "0.95 eV"}}}, "no_result": "The band edges of bulk Ba₅P₄ couldn't be calculated, so no DFT was run on the interface. The electrons did not reach self-consistency.", "run_times": ["structure search with the learned potential PET-MAD and D3 (114 atoms): 184 s on 16 vCPUs (Intel Xeon).", "r²SCAN+rVV10 potentials and edges of a bulk crystal in our DFT code, 2 runs (6 to 36 atoms): 6 to 35 s each on 16 vCPUs (AMD EPYC, Intel Xeon).", "HSE06 band edges of a bulk crystal in our DFT code (36 atoms): 22 s on 60 vCPUs (AMD EPYC).", "HSE06 band edges of a bulk crystal in our DFT code (6 atoms): 10 s on 16 vCPUs (AMD EPYC)."]}